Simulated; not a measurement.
{"formula": "Ca3Al5", "space_group": "Cmcm", "property": "plasma frequency and Fermi velocity", "method": {"name": "r²SCAN", "program": "The DFT code and BoltzTraP2 26.3.1", "known_error": "In our tests on 28 metals, its plasma frequencies missed the measured ones by 13% in the median and were mostly too high, most of all in the magnets Fe and FeSn, at 1.7 and 2.6 times the measured."}, "notes": ["BoltzTraP2 interpolated the bands from 274 irreducible k-points. The sums over the Fermi surface are at 300 K, without spin–orbit coupling. The plasma frequency is Drude's, unscreened. All electrons are taken to have one mean free path λ, which isn't calculated. Correlations that make electrons heavier are left out."], "structure": {"cell": {"a": 4.567, "b": 11.009, "c": 15.276}, "sites": [["Ca", "4c", 0, 0.1304, 0.25], ["Ca", "8f", 0, 0.4124, 0.1098], ["Al", "4c", 0, 0.8336, 0.25], ["Al", "8f", 0, 0.1142, 0.0349], ["Al", "8f", 0, 0.2907, 0.5975]], "relaxed_in": "r²SCAN", "starting_structure": "a guess, made by putting other elements into another crystal's structure, and relaxing or resizing it with learned potentials"}, "values": {"plasma_frequency_eV": 2.76, "rms_fermi_velocity_1e5_m_per_s": 5.03, "resistivity_times_mean_free_path_1e-16_ohm_m2": 34.2, "lowest_plasma_frequency_eV": 1.79, "highest_plasma_frequency_eV": 3.71, "resistivity_times_mean_free_path_along_best_axis_1e-16_ohm_m2": 19.4, "resistivity_times_mean_free_path_along_worst_axis_1e-16_ohm_m2": 75.4}, "ground_state": {"method": "r²SCAN", "program": "dft", "energy_above_hull_meV_per_atom": 25, "magnetic_order": "none"}, "notes_on_the_results": {"notes": ["The plasma frequency is 3.71 eV along a, 2.40 along c and 1.79 along b, with a root mean square of 2.76. On their own k-mesh, these sums have 0.28 states per eV and atom at the Fermi level.", "The resistivity times λ is 19.4 × 10⁻¹⁶ Ω m² along a, 43.6 along c and 75.4 along b, with a harmonic mean of 34.2."]}, "run_times": {"this_property": ["r²SCAN single point with band energies, 5 runs (16 atoms, 120 k-points): from 12 s (bands at 50 k-points) to 21 s (bands at 320 k-points) on 16 vCPUs (AMD EPYC), summing to 85 s.", "BoltzTraP2, band interpolation and Boltzmann transport, 3 runs (16 atoms): from 3 s (8 bands, 50 irreducible k-points) to 5 s (10 bands, 274 irreducible k-points) on 4 vCPUs (AMD EPYC), summing to 12 s.", "Together these used 23 vCPU-minutes."]}}